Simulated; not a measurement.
{"material": "Fm-3m Li₂Te(111) on I4₁/amd TiO₂(112)", "family": "junctions of semiconductors and insulators", "design": {"substrate": "TiO2 I4_1/amd", "film": "Li2Te", "fit": 1}, "method": "One abrupt interface between two stoichiometric slabs in vacuum, at 0 K, with the film strained to the substrate. Indices are on the axes of each space group's standard setting. Each crystal was relaxed beforehand in r²SCAN+rVV10 in VASP. The learned potential PET-MAD ranked its faces and endings, and with D3 chose the arrangement, and but for magnetic metals and some other magnets set the film's thinning and inner displacements and each slab's far face, which DFT holds as they are. r²SCAN+rVV10 in our DFT code (PAW, 480 eV, dipole correction) relaxed up to 6 Å on each side of the interface, and the same atoms of each slab alone, for up to three pairs of endings. The values are those of the pair with the highest work of separation less the cost of its two cuts, which is the potential's less what the bare slabs gain in DFT. Band edges are those of the unstrained bulk crystals in HSE06, plus any spin–orbit shift from r²SCAN in VASP, lined up by the atoms' potentials in each slab's middle, and followed to the interface along any field there.", "check_against_measurements": {"summary": "The valence offsets were compared with published measurements on 103 pairs, whatever face was measured, and the conduction offsets on 40, many of them derived from measured gaps. They were 0.91 and 0.93 eV off (root mean square). Half of the valence offsets were within 0.38 eV, but 19 missed by over 1 eV, and the worst by 3.9 eV. Sorted afterwards, those with a face that is said to be made neutral by a partly filled plane, or with a warning of a field, did no better than predicting no change, and those with a gap of over 6 eV were about 1.2 eV off. The work and the dipole are unchecked. About a fifth of the library was added after this comparison: most of its magnets, ordered alloys and semimetals, every crystal of over 24 atoms, and those with Pr, Nd or a noble gas.", "properties": {"valence offset": {"bar": "missed, with a mean error in a change of 0.92 eV, against a bar of 0.35 and 1.76 for predicting no change", "least_change_taken_as_resolved": "0.95 eV"}, "conduction offset": {"bar": "missed, with a mean error in a change of 0.70 eV, against a bar of 0.35 and 1.42 for predicting no change", "least_change_taken_as_resolved": "0.95 eV"}}}, "known_limit": "Our DFT code often warns that a k-mesh, which is shifted off Γ, lacks the crystal's symmetry. For 107 bulk crystals with that warning, the HSE06 gaps were within 0.1 eV of VASP's. Its effect on the slabs is untested.", "warnings": ["Nothing tests how far the two crystals would react in time, or whether this interface could be grown. Other faces, endings or oxygen contents can give very different values."], "caution": "Some of these results are doubtful; see the notes after them.", "substrate": {"formula": "TiO2", "space_group": "I4_1/amd", "lattice_lengths_A": [3.785, 3.785, 9.516], "face": "(112)", "cells_in_the_ending": 1, "outer_planes_before_relaxing": "O₂, Ti₂ at 1.0 Å, O₂ at 1.9 Å, O₂ at 2.3 Å", "on_the_relaxed_bare_face": "each element's outermost atom lies at a depth of 0.0 Å for O and 1.0 Å for Ti", "hse06_gap_eV": 3.59, "r2scan_rvv10_gap_without_spin_orbit_coupling_eV": 2.48, "spin_orbit_coupling_included": false, "bare_ionisation_energy_eV": 8.77, "bare_electron_affinity_eV": 5.17}, "film": {"formula": "Li2Te", "space_group": "Fm-3m", "lattice_lengths_A": [6.484, 6.484, 6.484], "face": "(111)", "cells_in_the_ending": 1, "outer_planes_before_relaxing": "Li, Te at 0.9 Å, Li at 1.9 Å", "on_the_relaxed_bare_face": "each element's outermost atom lies at a depth of 0.0 Å for Li and 0.7 Å for Te", "note": "The lattice lengths are the unstrained crystal's, and the bare levels the strained film's.", "hse06_gap_eV": 2.92, "r2scan_rvv10_gap_without_spin_orbit_coupling_eV": 2.86, "spin_orbit_coupling_included": true, "bare_ionisation_energy_eV": 4.44, "bare_electron_affinity_eV": 1.52}, "fit": "5 cells of Li₂Te(111) on 3 of TiO₂(112), with [1-21] along [3-1-1], in 87.7 Å² and 219 atoms; the film is strained by +0.3% and −4.0% in the plane and +1.0% along its normal", "values": {"valence_offset_eV": 3.35, "conduction_offset_eV": 2.68, "work_of_separation_J_per_m2": 0.49, "shortest_distance_across_A": 1.9, "interface_dipole_eV": -0.97, "alignment": "staggered (type II), with the lower conduction edge in TiO₂ and the higher valence edge in Li₂Te"}, "standard_errors": {"valence_offset_eV": 0.2, "conduction_offset_eV": 0.2, "interface_dipole_eV": 0.2}, "definitions": {"valence_offset_eV": "The film's valence edge less the substrate's.", "conduction_offset_eV": "The film's conduction edge less the substrate's.", "work_of_separation_J_per_m2": "The energy to part the interface into two relaxed slabs, with the film still strained.", "shortest_distance_across_A": "The shortest distance between an atom of the substrate and one of the film.", "interface_dipole_eV": "How far joining raises the film's levels against the substrate's, from where a common vacuum level puts them.", "standard_errors": "Rough allowances for tied endings, a field in a slab, charge in r²SCAN's bands or a semimetal's gap on the k-mesh. They aren't statistical, and leave out the method's own error."}, "search": ["the learned potential PET-MAD, with D3's dispersion, relaxed 32 placings, and has a work of separation of 0.62 J/m² for this one", "TiO₂ ends, before relaxing and in one cell of its face, in O₂, Ti₂ at 1.0 Å, O₂ at 1.9 Å, O₂ at 2.3 Å", "Li₂Te ends, before relaxing and in one cell of its face, in Li, Te at 0.9 Å, Li at 1.9 Å"], "other_endings": [], "bonding": "shortest distance across 1.90 Å (Li–O, the film's atom first); contacts within 1.17 times their covalent radii and 0.7 Å of both atoms' shortest: Li–O 5.7 per nm² at 1.90–2.01 Å", "structure": {"cell_A": [[5.353, 5.459, 0.0], [-10.706, 5.459, 0.0], [0.0, 0.0, 50.4]], "symbols": "O O Ti Ti O O O O Ti Ti O O O O Ti Ti O O O O Ti Ti O O O O Ti Ti O O O O Ti Ti O O O O Ti Ti O O O O Ti Ti O O O O Ti Ti O O O O Ti Ti O O O O Ti Ti O O O O Ti Ti O O O O Ti Ti O O O O Ti Ti O O O O Ti Ti O O O O Ti Ti O O O O Ti Ti O O O O Ti Ti O O O O Ti Ti O O O O Ti Ti O O O O Ti Ti O O O O Ti Ti O O O O Ti Ti O O O O Ti Ti O O Li Te Li Li Te Li Li Te Li Li Te Li Li Te Li Li Te Li Li Te Li Li Te Li Li Te Li Li Te Li Li Te Li Li Te Li Li Te Li Li Te Li Li Te Li Li Te Li Li Te Li Li Te Li Li Te Li Li Te Li Li Te Li Li Te Li Li Te Li Li Te Li Li Te Li", "substrate_atoms": 144, "positions_from_the_learned_potential_A": [[-6.62, 4.95, 6.82], [-0.08, 7.68, 6.81], [-1.13, 6.46, 7.8], [-5.57, 3.73, 7.8], [-5.29, 5.61, 8.79], [-1.41, 8.34, 8.8], [-4.02, 8.97, 9.06], [-2.67, 6.24, 9.06], [-9.29, 5.18, 10.08], [-2.76, 7.91, 10.08], [-8.02, 4.19, 11.05], [-4.03, 6.92, 11.05], [-1.36, 7.58, 11.43], [-5.33, 4.85, 11.43], [-6.69, 3.83, 12.39], [-0.0, 6.56, 12.39], [-5.35, 2.83, 13.37], [-1.34, 5.56, 13.37], [-4.01, 6.25, 13.75], [-2.68, 8.98, 13.75], [-4.01, 7.98, 14.73], [-8.03, 5.25, 14.73], [-2.68, 6.98, 15.7], [-4.01, 9.71, 15.7], [-6.69, 4.94, 16.09], [0.0, 7.67, 16.09], [-1.34, 6.67, 17.06], [-5.35, 3.94, 17.06], [0.0, 5.67, 18.03], [-1.34, 8.4, 18.03], [-4.01, 9.08, 18.42], [-2.68, 6.35, 18.42], [-9.37, 5.35, 19.39], [-2.68, 8.08, 19.39], [-7.99, 4.34, 20.38], [-4.06, 7.07, 20.38], [-1.37, 7.69, 20.77], [-5.33, 4.97, 20.77], [-6.63, 4.0, 21.7], [-0.08, 6.72, 21.71], [-5.39, 2.89, 22.77], [-1.33, 5.64, 22.79], [-4.04, 6.33, 23.0], [-2.64, 9.02, 23.0], [-3.83, 8.2, 24.01], [-8.2, 5.47, 23.98], [-2.74, 6.96, 25.03], [-3.95, 9.74, 24.99], [4.09, 4.95, 6.82], [-5.43, 7.68, 6.81], [-6.48, 6.46, 7.8], [-5.57, 9.19, 7.8], [0.07, 0.15, 8.79], [-6.76, 8.34, 8.8], [1.33, 3.52, 9.06], [-8.03, 6.24, 9.06], [1.42, 5.18, 10.08], [-8.11, 7.91, 10.08], [2.69, 4.19, 11.05], [1.33, 1.46, 11.05], [-6.72, 7.58, 11.43], [-5.33, 10.31, 11.43], [-6.69, 9.29, 12.39], [-5.35, 6.56, 12.39], [-5.35, 8.29, 13.37], [-6.69, 5.56, 13.37], [-9.37, 6.25, 13.75], [2.68, 3.52, 13.75], [1.34, 2.52, 14.73], [2.68, 5.25, 14.73], [-8.03, 6.98, 15.7], [1.34, 4.25, 15.7], [4.01, 4.94, 16.09], [-5.35, 7.67, 16.09], [-6.69, 6.67, 17.06], [-5.35, 9.4, 17.06], [-5.35, 5.67, 18.03], [-6.69, 8.4, 18.03], [1.34, 3.62, 18.42], [-8.03, 6.35, 18.42], [1.34, 5.35, 19.39], [-8.03, 8.08, 19.39], [2.74, 4.35, 20.35], [1.29, 1.62, 20.37], [-6.72, 7.7, 20.78], [-5.33, 10.44, 20.78], [-6.62, 9.46, 21.71], [-5.42, 6.74, 21.7], [-5.39, 8.37, 22.8], [-6.64, 5.62, 22.78], [-9.37, 6.32, 22.96], [2.64, 3.6, 22.9], [1.56, 2.72, 23.97], [2.53, 5.48, 24.0], [-8.04, 6.99, 24.94], [1.66, 4.2, 25.08], [-1.26, 4.95, 6.82], [-0.08, 2.22, 6.81], [-1.13, 1.0, 7.8], [-0.22, 3.73, 7.8], [0.07, 5.61, 8.79], [-1.41, 2.88, 8.8], [-4.02, 3.52, 9.06], [2.68, 6.24, 9.06], [-3.93, 5.18, 10.08], [-2.76, 2.45, 10.08], [-2.67, 4.19, 11.05], [1.33, 6.92, 11.05], [-1.36, 2.12, 11.43], [0.02, 4.85, 11.43], [-1.34, 3.83, 12.39], [-0.0, 1.1, 12.39], [-0.0, 2.83, 13.37], [4.01, 5.56, 13.37], [1.34, 6.25, 13.75], [-2.68, 3.52, 13.75], [-4.01, 2.52, 14.73], [-2.68, 5.25, 14.73], [-2.68, 1.52, 15.7], [-4.01, 4.25, 15.7], [-1.34, 4.94, 16.09], [-0.0, 2.21, 16.09], [-1.34, 1.21, 17.06], [0.0, 3.94, 17.06], [-0.0, 0.21, 18.03], [-1.34, 2.94, 18.03], [-4.01, 3.62, 18.42], [2.68, 6.35, 18.42], [-4.01, 5.35, 19.39], [-2.68, 2.62, 19.39], [-2.64, 4.34, 20.38], [1.3, 7.06, 20.39], [-1.37, 2.24, 20.79], [0.04, 4.96, 20.79], [-1.27, 4.0, 21.72], [-0.06, 1.28, 21.71], [-0.04, 2.91, 22.82], [4.06, 5.63, 22.81], [1.28, 6.28, 23.05], [-2.67, 3.6, 23.01], [-3.85, 2.73, 23.96], [-2.9, 5.45, 23.98], [-2.71, 1.58, 24.98], [-4.1, 4.26, 24.94], [2.13, 3.36, 43.59], [-0.36, 4.12, 42.87], [-2.85, 4.86, 41.88], [-0.36, 4.11, 40.06], [-2.85, 4.86, 39.09], [2.15, 3.43, 38.13], [-2.85, 4.84, 36.28], [2.15, 3.41, 35.31], [-0.34, 4.15, 34.35], [2.14, 3.38, 32.5], [-0.34, 4.12, 31.63], [-2.82, 4.89, 30.66], [-0.31, 4.09, 28.78], [1.32, 6.02, 27.98], [2.13, 3.57, 26.87], [-5.36, 5.54, 43.59], [-7.85, 6.3, 42.87], [0.36, 1.58, 41.88], [-7.85, 6.29, 40.06], [0.36, 1.59, 39.09], [-5.34, 5.61, 38.13], [0.36, 1.56, 36.28], [-5.35, 5.59, 35.31], [-7.84, 6.34, 34.35], [-5.35, 5.57, 32.5], [-7.84, 6.34, 31.57], [0.37, 1.6, 30.51], [-7.83, 6.36, 28.62], [-6.01, 8.14, 27.73], [-4.99, 5.11, 26.55], [-4.29, 9.91, 43.59], [3.92, 5.21, 42.87], [1.43, 5.95, 41.88], [3.93, 5.2, 40.06], [1.44, 5.95, 39.09], [-4.27, 9.98, 38.13], [1.43, 5.93, 36.28], [-4.28, 9.96, 35.31], [3.94, 5.25, 34.35], [-4.28, 9.94, 32.5], [3.95, 5.23, 31.59], [1.43, 5.99, 30.64], [3.89, 5.22, 28.7], [0.34, 1.62, 27.75], [-4.27, 10.02, 26.85], [-2.15, 2.27, 43.59], [-4.64, 3.03, 42.87], [-7.14, 3.77, 41.88], [-4.64, 3.01, 40.06], [-7.13, 3.77, 39.09], [-2.13, 2.33, 38.13], [-7.14, 3.75, 36.28], [-2.13, 2.31, 35.31], [-4.63, 3.06, 34.35], [-2.14, 2.29, 32.5], [-4.64, 3.06, 31.64], [-7.12, 3.83, 30.55], [-4.66, 3.03, 28.81], [-2.76, 4.82, 28.01], [-2.23, 2.21, 26.8], [-1.08, 6.64, 43.59], [-3.57, 7.39, 42.87], [-6.07, 8.14, 41.88], [-3.57, 7.38, 40.06], [-6.06, 8.14, 39.09], [-1.06, 6.7, 38.13], [-6.07, 8.12, 36.28], [-1.06, 6.68, 35.31], [-3.56, 7.43, 34.35], [-1.07, 6.66, 32.5], [-3.56, 7.43, 31.59], [-6.04, 8.18, 30.48], [-3.59, 7.39, 28.73], [-7.09, 3.85, 27.82], [-1.54, 6.86, 26.67]], "relaxed_positions_A": [[-6.62, 4.95, 6.82], [-0.08, 7.68, 6.81], [-1.13, 6.46, 7.8], [-5.57, 3.73, 7.8], [-5.29, 5.61, 8.79], [-1.41, 8.34, 8.8], [-4.02, 8.97, 9.06], [-2.67, 6.24, 9.06], [-9.29, 5.18, 10.08], [-2.76, 7.91, 10.08], [-8.02, 4.19, 11.05], [-4.03, 6.92, 11.05], [-1.36, 7.58, 11.43], [-5.33, 4.85, 11.43], [-6.69, 3.83, 12.39], [0.0, 6.56, 12.39], [-5.35, 2.83, 13.37], [-1.34, 5.56, 13.37], [-4.01, 6.25, 13.75], [-2.68, 8.98, 13.75], [-4.01, 7.98, 14.73], [-8.03, 5.25, 14.73], [-2.68, 6.98, 15.7], [-4.01, 9.71, 15.7], [-6.69, 4.94, 16.09], [0.0, 7.67, 16.09], [-1.34, 6.67, 17.06], [-5.35, 3.94, 17.06], [0.0, 5.67, 18.03], [-1.34, 8.4, 18.03], [-4.01, 9.08, 18.42], [-2.68, 6.35, 18.42], [-9.37, 5.35, 19.39], [-2.68, 8.08, 19.39], [-8.0, 4.34, 20.37], [-4.04, 7.07, 20.37], [-1.35, 7.71, 20.75], [-5.34, 4.99, 20.76], [-6.63, 4.01, 21.7], [-0.06, 6.73, 21.71], [-5.38, 2.92, 22.75], [-1.33, 5.66, 22.77], [-4.04, 6.35, 23.0], [-2.65, 9.03, 23.0], [-3.84, 8.22, 24.01], [-8.18, 5.49, 23.98], [-2.73, 6.98, 25.01], [-3.94, 9.76, 24.98], [4.09, 4.95, 6.82], [-5.43, 7.68, 6.81], [-6.48, 6.46, 7.8], [-5.57, 9.19, 7.8], [0.07, 0.15, 8.79], [-6.76, 8.34, 8.8], [1.33, 3.52, 9.06], [-8.03, 6.24, 9.06], [1.42, 5.18, 10.08], [-8.11, 7.91, 10.08], [2.69, 4.19, 11.05], [1.33, 1.46, 11.05], [-6.72, 7.58, 11.43], [-5.33, 10.31, 11.43], [-6.69, 9.29, 12.39], [-5.35, 6.56, 12.39], [-5.35, 8.29, 13.37], [-6.69, 5.56, 13.37], [-9.37, 6.25, 13.75], [2.68, 3.52, 13.75], [1.34, 2.52, 14.73], [2.68, 5.25, 14.73], [-8.03, 6.98, 15.7], [1.34, 4.25, 15.7], [4.01, 4.94, 16.09], [-5.35, 7.67, 16.09], [-6.69, 6.67, 17.06], [-5.35, 9.4, 17.06], [-5.35, 5.67, 18.03], [-6.69, 8.4, 18.03], [1.34, 3.62, 18.42], [-8.03, 6.35, 18.42], [1.34, 5.35, 19.39], [-8.03, 8.08, 19.39], [2.72, 4.35, 20.34], [1.31, 1.62, 20.37], [-6.71, 7.72, 20.76], [-5.34, 10.46, 20.76], [-6.64, 9.48, 21.71], [-5.41, 6.75, 21.7], [-5.39, 8.4, 22.79], [-6.64, 5.64, 22.77], [-9.37, 6.33, 22.97], [2.64, 3.62, 22.91], [1.56, 2.73, 23.99], [2.54, 5.5, 24.01], [-8.02, 7.02, 24.92], [1.65, 4.22, 25.08], [-1.26, 4.95, 6.82], [-0.08, 2.22, 6.81], [-1.13, 1.0, 7.8], [-0.22, 3.73, 7.8], [0.07, 5.61, 8.79], [-1.41, 2.88, 8.8], [-4.02, 3.52, 9.06], [2.68, 6.24, 9.06], [-3.93, 5.18, 10.08], [-2.76, 2.45, 10.08], [-2.67, 4.19, 11.05], [1.33, 6.92, 11.05], [-1.36, 2.12, 11.43], [0.02, 4.85, 11.43], [-1.34, 3.83, 12.39], [0.0, 1.1, 12.39], [0.0, 2.83, 13.37], [4.01, 5.56, 13.37], [1.34, 6.25, 13.75], [-2.68, 3.52, 13.75], [-4.01, 2.52, 14.73], [-2.68, 5.25, 14.73], [-2.68, 1.52, 15.7], [-4.01, 4.25, 15.7], [-1.34, 4.94, 16.09], [0.0, 2.21, 16.09], [-1.34, 1.21, 17.06], [0.0, 3.94, 17.06], [0.0, 0.21, 18.03], [-1.34, 2.94, 18.03], [-4.01, 3.62, 18.42], [2.68, 6.35, 18.42], [-4.01, 5.35, 19.39], [-2.68, 2.62, 19.39], [-2.65, 4.34, 20.37], [1.32, 7.06, 20.39], [-1.35, 2.26, 20.77], [0.02, 4.98, 20.77], [-1.28, 4.01, 21.72], [-0.04, 1.3, 21.72], [-0.04, 2.93, 22.81], [4.06, 5.66, 22.8], [1.28, 6.31, 23.06], [-2.67, 3.61, 23.01], [-3.87, 2.75, 23.98], [-2.89, 5.47, 23.98], [-2.7, 1.61, 24.97], [-4.1, 4.3, 24.92], [2.13, 3.35, 43.64], [-0.36, 4.11, 42.93], [-2.86, 4.85, 41.93], [-0.36, 4.1, 40.11], [-2.85, 4.85, 39.15], [2.15, 3.42, 38.18], [-2.86, 4.83, 36.33], [2.15, 3.4, 35.37], [-0.35, 4.15, 34.4], [2.14, 3.38, 32.55], [-0.34, 4.11, 31.64], [-2.81, 4.89, 30.67], [-0.31, 4.05, 28.85], [1.29, 6.03, 27.96], [2.08, 3.61, 26.87], [-5.37, 5.54, 43.64], [-7.86, 6.29, 42.93], [0.36, 1.58, 41.93], [-7.85, 6.28, 40.11], [0.36, 1.58, 39.15], [-5.34, 5.6, 38.18], [0.36, 1.56, 36.33], [-5.35, 5.58, 35.37], [-7.84, 6.33, 34.4], [-5.35, 5.56, 32.55], [-7.85, 6.34, 31.55], [0.37, 1.6, 30.54], [-7.83, 6.36, 28.66], [-6.02, 8.13, 27.62], [-4.98, 5.15, 26.52], [-4.3, 9.9, 43.64], [3.92, 5.2, 42.93], [1.43, 5.94, 41.93], [3.92, 5.19, 40.11], [1.43, 5.95, 39.15], [-4.27, 9.97, 38.18], [1.43, 5.92, 36.33], [-4.28, 9.95, 35.37], [3.94, 5.24, 34.4], [-4.28, 9.93, 32.55], [3.94, 5.22, 31.56], [1.41, 6.0, 30.66], [3.9, 5.21, 28.72], [0.33, 1.62, 27.68], [-4.27, 10.02, 26.84], [-2.15, 2.26, 43.64], [-4.64, 3.02, 42.93], [-7.14, 3.76, 41.93], [-4.64, 3.01, 40.11], [-7.13, 3.76, 39.15], [-2.13, 2.33, 38.18], [-7.14, 3.74, 36.33], [-2.14, 2.31, 35.37], [-4.63, 3.05, 34.4], [-2.14, 2.28, 32.55], [-4.64, 3.06, 31.64], [-7.12, 3.83, 30.58], [-4.64, 3.05, 28.86], [-2.72, 4.82, 27.95], [-2.23, 2.21, 26.78], [-1.08, 6.63, 43.64], [-3.57, 7.38, 42.93], [-6.07, 8.13, 41.93], [-3.57, 7.37, 40.11], [-6.06, 8.13, 39.15], [-1.06, 6.69, 38.18], [-6.07, 8.11, 36.33], [-1.07, 6.67, 35.37], [-3.56, 7.42, 34.4], [-1.07, 6.65, 32.55], [-3.56, 7.43, 31.58], [-6.04, 8.17, 30.49], [-3.57, 7.39, 28.75], [-7.07, 3.86, 27.77], [-1.55, 6.89, 26.63]], "largest_force_eV_per_A": 0.033}, "notes_on_the_results": {"warnings": ["The slab of TiO₂ carries a field, by which its levels are put 0.22 eV lower at the interface than in its middle. The values are less sure for that.", "In r²SCAN's narrower gaps the two crystals' bands overlap, so charge that passes between them may make the offsets too small."]}, "run_times": ["structure search with the learned potential PET-MAD and D3 (219 atoms): 650 s on 16 vCPUs (AMD EPYC).", "r²SCAN+rVV10 potentials and edges of a bulk crystal in our DFT code, 2 runs (3 to 6 atoms): 5 to 7 s each on 16 vCPUs (AMD EPYC, Intel Xeon).", "HSE06 band edges of a bulk crystal in our DFT code, 2 runs (3 to 6 atoms): 6 to 8 s each on 16 vCPUs (AMD EPYC, Intel Xeon).", "r²SCAN+rVV10 relaxation of a slab in our DFT code, 3 runs (75 to 219 atoms): 22 to 299 s each on 16 vCPUs (AMD EPYC).", "r²SCAN+rVV10 single point of a slab in our DFT code, 3 runs (75 to 219 atoms): 49 to 291 s each on 16 vCPUs (Intel Xeon)."]}